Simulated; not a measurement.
{"series": "Wet etching by water, helped by ethylenediamine, with 3 further water molecules: Si–CH₂SiH₃, with OH or F on the centre", "what_changes": "the number of F groups on the centre", "about": "These values are gathered from the members' own records, and the series may have further members that aren't given here. A pair of members is compared in the methods that have both. The methods disagree on it if two put it in opposite orders, each by more than any stated margin, and it's otherwise too close to tell if one is within that margin. Signs are counted likewise. A percentage is null where the mean size is within the margin. Agreement between methods doesn't show that they're right.", "quantities": [{"quantity": "the free-energy barrier at 25 °C, in kJ/mol, as the largest rise from the separate reactants, their complex or an intermediate", "methods_and_checks": ["Each cluster is a free molecule, whose name gives the bond that breaks after a dash, or as atoms 1 and 2 of its SMILES, and one step's rate isn't a film's etch rate. The functionals' values are def2-TZVPD single points by PySCF 2.15.1, in SMD water unless another continuum is named, on B3LYP-D4's structures, which a learned potential proposed, and with B3LYP-D4's vibrations. Any CCSD(T) is Psi4 1.11's DLPNO, with MP2's correction to the basis limit and ωB97M-V's solvation. The separate reactants are the cluster alone, and the etchant with its waters, each at 1 mol/L but for water, which is pure. Every method's barrier is along the path whose top is the lowest found by ωB97M-V, though it may start from a minimum beside that path, and every method's highest free energy is on that same path, which needn't be the lowest by the other methods. These calculations missed their check against measurements. ωB97M-V's barriers are 13 kJ/mol (17%) off on average for molecules in water, and order 49 of 53 clearly different pairs rightly, but its differences are about as far off as the measured ones are large. Against films' etch rates it's 27 kJ/mol (30%) off for Si, Ge and their compounds, and 44 (54%) too low for metals' oxides. It orders only 24 of 35 clear pairs of films rightly, and wrongly makes nitride faster than silica in dilute HF, and Ge slower than Si in H₂O₂.", "Water's own path also runs in such a bath, so a barrier above water's doesn't mean that this etchant slows the step."], "members": [{"member": "Si(OH)₃–CH₂SiH₃", "note": "Associative.", "ωB97M-V": 117.8, "PBE0-D3(BJ)": 116.3, "r²SCAN-D4": 110.6, "LC-ωPBE-D3(BJ)": 129.1, "ωB97M-V in C-PCM": 114.8}, {"member": "Si(OH)₂F–CH₂SiH₃", "note": "Associative.", "ωB97M-V": 119.1, "PBE0-D3(BJ)": 119.3, "r²SCAN-D4": 116.0, "LC-ωPBE-D3(BJ)": 125.1, "ωB97M-V in C-PCM": 124.8}, {"member": "Si(OH)F₂–CH₂SiH₃", "note": "Associative.", "ωB97M-V": 131.3, "PBE0-D3(BJ)": 131.2, "r²SCAN-D4": 121.5, "LC-ωPBE-D3(BJ)": 138.0, "ωB97M-V in C-PCM": 138.4}, {"member": "SiF₃–CH₂SiH₃", "note": "Associative.", "ωB97M-V": 134.5, "PBE0-D3(BJ)": 133.4, "r²SCAN-D4": 124.8, "LC-ωPBE-D3(BJ)": 141.9, "ωB97M-V in C-PCM": 138.0}], "agreement": {"margin": 4.0, "all methods": {"on_each_member's_sign": {"agree": 4, "disagree": 0}, "on_each_pair's_order": {"agree": 4, "disagree": 0, "too_close_to_tell": 2}}, "PBE0-D3(BJ) against ωB97M-V": {"on_each_member's_sign": {"agree": 4, "disagree": 0}, "on_each_pair's_order": {"agree": 4, "disagree": 0, "too_close_to_tell": 2}, "mean_difference": -0.625, "mean_absolute_difference_as_percent_of_the_mean_size": 0.6, "mean_absolute_difference_in_changes_between_members_as_percent_of_their_mean_size": 9.8}, "r²SCAN-D4 against ωB97M-V": {"on_each_member's_sign": {"agree": 4, "disagree": 0}, "on_each_pair's_order": {"agree": 4, "disagree": 0, "too_close_to_tell": 2}, "mean_difference": -7.45, "mean_absolute_difference_as_percent_of_the_mean_size": 5.9, "mean_absolute_difference_in_changes_between_members_as_percent_of_their_mean_size": 36.3}, "LC-ωPBE-D3(BJ) against ωB97M-V": {"on_each_member's_sign": {"agree": 4, "disagree": 0}, "on_each_pair's_order": {"agree": 4, "disagree": 0, "too_close_to_tell": 2}, "mean_difference": 7.85, "mean_absolute_difference_as_percent_of_the_mean_size": 6.2, "mean_absolute_difference_in_changes_between_members_as_percent_of_their_mean_size": 26.6}, "ωB97M-V in C-PCM against ωB97M-V": {"on_each_member's_sign": {"agree": 4, "disagree": 0}, "on_each_pair's_order": {"agree": 4, "disagree": 0, "too_close_to_tell": 2}, "mean_difference": 3.32, "mean_absolute_difference_as_percent_of_the_mean_size": 3.8, "mean_absolute_difference_in_changes_between_members_as_percent_of_their_mean_size": 52.2}}}, {"quantity": "the path's highest free energy above the separate reactants at 25 °C, in kJ/mol", "methods_and_checks": ["Each cluster is a free molecule, whose name gives the bond that breaks after a dash, or as atoms 1 and 2 of its SMILES, and one step's rate isn't a film's etch rate. The functionals' values are def2-TZVPD single points by PySCF 2.15.1, in SMD water unless another continuum is named, on B3LYP-D4's structures, which a learned potential proposed, and with B3LYP-D4's vibrations. Any CCSD(T) is Psi4 1.11's DLPNO, with MP2's correction to the basis limit and ωB97M-V's solvation. The separate reactants are the cluster alone, and the etchant with its waters, each at 1 mol/L but for water, which is pure. Every method's barrier is along the path whose top is the lowest found by ωB97M-V, though it may start from a minimum beside that path, and every method's highest free energy is on that same path, which needn't be the lowest by the other methods. These calculations missed their check against measurements. ωB97M-V's barriers are 13 kJ/mol (17%) off on average for molecules in water, and order 49 of 53 clearly different pairs rightly, but its differences are about as far off as the measured ones are large. Against films' etch rates it's 27 kJ/mol (30%) off for Si, Ge and their compounds, and 44 (54%) too low for metals' oxides. It orders only 24 of 35 clear pairs of films rightly, and wrongly makes nitride faster than silica in dilute HF, and Ge slower than Si in H₂O₂.", "Water's own path also runs in such a bath, so a barrier above water's doesn't mean that this etchant slows the step."], "members": [{"member": "Si(OH)₃–CH₂SiH₃", "ωB97M-V": 117.8, "PBE0-D3(BJ)": 114.9, "r²SCAN-D4": 107.3, "LC-ωPBE-D3(BJ)": 129.1, "ωB97M-V in C-PCM": 114.8}, {"member": "Si(OH)₂F–CH₂SiH₃", "ωB97M-V": 119.1, "PBE0-D3(BJ)": 112.6, "r²SCAN-D4": 106.2, "LC-ωPBE-D3(BJ)": 122.7, "ωB97M-V in C-PCM": 124.8}, {"member": "Si(OH)F₂–CH₂SiH₃", "ωB97M-V": 117.6, "PBE0-D3(BJ)": 115.0, "r²SCAN-D4": 104.2, "LC-ωPBE-D3(BJ)": 123.0, "ωB97M-V in C-PCM": 123.0}, {"member": "SiF₃–CH₂SiH₃", "ωB97M-V": 104.6, "PBE0-D3(BJ)": 106.7, "r²SCAN-D4": 94.0, "LC-ωPBE-D3(BJ)": 110.0, "ωB97M-V in C-PCM": 109.5}], "agreement": {"margin": 4.0, "all methods": {"on_each_member's_sign": {"agree": 4, "disagree": 0}, "on_each_pair's_order": {"agree": 3, "disagree": 2, "too_close_to_tell": 1}}, "PBE0-D3(BJ) against ωB97M-V": {"on_each_member's_sign": {"agree": 4, "disagree": 0}, "on_each_pair's_order": {"agree": 3, "disagree": 0, "too_close_to_tell": 3}, "mean_difference": -2.47, "mean_absolute_difference_as_percent_of_the_mean_size": 3.1, "mean_absolute_difference_in_changes_between_members_as_percent_of_their_mean_size": 59.7}, "r²SCAN-D4 against ωB97M-V": {"on_each_member's_sign": {"agree": 4, "disagree": 0}, "on_each_pair's_order": {"agree": 3, "disagree": 0, "too_close_to_tell": 3}, "mean_difference": -11.8, "mean_absolute_difference_as_percent_of_the_mean_size": 10.3, "mean_absolute_difference_in_changes_between_members_as_percent_of_their_mean_size": 25.2}, "LC-ωPBE-D3(BJ) against ωB97M-V": {"on_each_member's_sign": {"agree": 4, "disagree": 0}, "on_each_pair's_order": {"agree": 3, "disagree": 0, "too_close_to_tell": 3}, "mean_difference": 6.43, "mean_absolute_difference_as_percent_of_the_mean_size": 5.6, "mean_absolute_difference_in_changes_between_members_as_percent_of_their_mean_size": 52.9}, "ωB97M-V in C-PCM against ωB97M-V": {"on_each_member's_sign": {"agree": 4, "disagree": 0}, "on_each_pair's_order": {"agree": 3, "disagree": 0, "too_close_to_tell": 3}, "mean_difference": 3.25, "mean_absolute_difference_as_percent_of_the_mean_size": 4.1, "mean_absolute_difference_in_changes_between_members_as_percent_of_their_mean_size": 60.9}}}]}